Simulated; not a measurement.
{"material": "perovskite CaTiO₃ with 6 Zr for Ti in 8 formula units, with its cations in a quasi-random order, stress-free", "wanted": "its energy against competing phases", "series": ["perovskite ATiO₃ with 6 Zr for Ti in 8 formula units, with its cations in a quasi-random order, stress-free: A changes", "perovskite CaTiO₃ with n times 1 Zr for Ti, with its cations in a quasi-random order, stress-free: the share changes", "perovskite CaTiO₃ with 6 M for Ti in 8 formula units, with its cations in a quasi-random order, stress-free: M changes"], "method": "Plane-wave PAW DFT in VASP 6.6.1 (a patched build, r10), at 0 K and without spin, in a neutral periodic cell, Ca₈Ti₂Zr₆O₂₄. It has a cutoff of 600 eV, mostly the GW potentials, a correction for Pulay stress, and 8 k-points, moved a quarter of a step off Γ. Its cations' order is the one in that cell whose pair correlations are nearest to a random alloy's. The learned potential PET-MAD searched for distortions from 34 shaken starts, and PBEsol relaxed its lowest 2 minima and went on from the lowest. As the cell repeats, its remaining Ti atoms form endless rows of sites under 4 Å apart. Each functional relaxed the atoms and the lattice itself, and went on downhill wherever a vibration at Γ was unstable, alone or with a strain, whose stiffness was taken from the learned potential. So only distortions with this cell's period were tried. Each other phase has its own search and relaxations, in a cell and on a k-mesh of its own. HSE06's energies are for the r²SCAN+rVV10 structures, as PBEsol's on a fine k-mesh plus the hybrid's change from it on a coarse one.", "definitions": "A formula unit is that of the undoped host, CaTiO₃, with its share of any added or missing atoms. Energies have no zero-point or thermal part, and no surfaces. A cell's framework is the bonds of the cations on Ti's sites, up to 1.3 times each one's mean length. The cell counts as its phase while it keeps most of the ideal framework's bonds, gains few others, and keeps roughly its shape, so it may be tilted, distorted, or rebuilt around a dopant. Coordinations are Hoppe's effective ones. Other compounds of these elements, which weren't tried, may lie lower.", "known_errors": ["These energies have no check against measurements for such oxides.", "In four cases, finer k-meshes moved these energies by up to 1.5 meV per formula unit (6% of that difference), and HSE06's by up to 4 meV (1% of that one).", "A doped cell is one arrangement, and not an average over them. So the arrangement, and the cell's shape, can decide the sign of a change, and of a trend with the share.", "The learned potential slightly favours polar forms. Of the first 135 cells that were searched again from another seed, two ended lower, by 1 and 4 meV per formula unit. "], "a_formula_unit_could_split_into": {"perovskite CaTiO₃": 0.25, "perovskite CaZrO₃": 0.75}, "its energy over the compounds into which it could split, in meV per formula unit": {"r²SCAN+rVV10": 60.2, "PBEsol": 53.4, "LDA": 60.9, "HSE06": 55.8, "methods_agree_on_the_sign": "yes"}, "each_phase_in_r²SCAN+rVV10": {"perovskite": {"space_group": "P2_1", "a_b_c_A": [3.952, 3.952, 3.971], "volume_per_formula_unit_A3": 62.0, "mean_bond_A_and_coordination": {"Ca": [2.44, 6.5], "Zr": [2.089, 6.0], "Ti": [1.954, 5.3]}, "framework's_bonds": {"ideal": 48, "lost": 0, "new": 0}, "largest_shift_from_an_ideal_site_A": 0.71, "HSE06_gap_eV": 4.94}, "perovskite CaTiO₃": {"space_group": "Pnma", "a_b_c_A": [3.813, 3.813, 3.802], "volume_per_formula_unit_A3": 55.25, "mean_bond_A_and_coordination": {"Ca": [2.462, 7.7], "Ti": [1.953, 6.0]}, "framework's_bonds": {"ideal": 24, "lost": 0, "new": 0}, "largest_shift_from_an_ideal_site_A": 0.44, "HSE06_gap_eV": 3.97}, "perovskite CaZrO₃": {"space_group": "Pnma", "a_b_c_A": [4.003, 4.003, 3.995], "volume_per_formula_unit_A3": 63.97, "mean_bond_A_and_coordination": {"Ca": [2.438, 6.3], "Zr": [2.098, 6.0]}, "framework's_bonds": {"ideal": 24, "lost": 0, "new": 0}, "largest_shift_from_an_ideal_site_A": 0.65, "HSE06_gap_eV": 5.68}}, "run_times": ["a search with the learned potential PET-MAD, 3 runs (20 to 40 atoms): 64 to 247 s each on 16 vCPUs (AMD EPYC).", "PBEsol relaxation in VASP, 3 runs (40 atoms): 251 to 415 s each on 32 vCPUs (AMD EPYC, Intel Xeon).", "PBEsol forces on displaced atoms in VASP, 7 runs (40 atoms): 1,666 to 2,435 s each on 32 vCPUs (AMD EPYC, Intel Xeon).", "r²SCAN+rVV10 relaxation in VASP (40 atoms): 1,312 s on 32 vCPUs (AMD EPYC).", "PBEsol permittivity and Born charges by perturbation theory in VASP, 2 runs (40 atoms): 1,500 to 2,795 s each on 32 vCPUs (AMD EPYC, Intel Xeon).", "r²SCAN+rVV10 forces on displaced atoms in VASP, 4 runs (40 atoms): 1,131 to 1,470 s each on 32 vCPUs (AMD EPYC, Intel Xeon).", "r²SCAN+rVV10 relaxation under constant forces in VASP, 2 runs (40 atoms): 1,288 to 1,721 s each on 32 vCPUs (AMD EPYC, Intel Xeon).", "r²SCAN+rVV10 levels on a fine mesh in VASP (40 atoms): 1,088 s on 32 vCPUs (AMD EPYC).", "PBEsol relaxation under constant forces in VASP, 2 runs (40 atoms): 364 to 471 s each on 32 vCPUs (AMD EPYC).", "PBEsol levels on a fine mesh in VASP, 2 runs (40 atoms): 478 to 678 s each on 32 vCPUs (AMD EPYC, Intel Xeon).", "LDA relaxation in VASP (40 atoms): 318 s on 32 vCPUs (AMD EPYC).", "LDA forces on displaced atoms in VASP, 4 runs (40 atoms): 286 to 1,187 s each on 32 vCPUs (AMD EPYC, Intel Xeon).", "LDA permittivity and Born charges by perturbation theory in VASP (40 atoms): 1,271 s on 32 vCPUs (AMD EPYC).", "LDA relaxation under constant forces in VASP, 2 runs (40 atoms): 338 to 358 s each on 32 vCPUs (AMD EPYC).", "LDA levels on a fine mesh in VASP (40 atoms): 404 s on 32 vCPUs (AMD EPYC).", "HSE06 single point in VASP, 3 runs (20 to 40 atoms): 455 to 1,032 s each on 32 vCPUs (AMD EPYC).", "dielectric-dependent hybrid single point in VASP (40 atoms): 1,159 s on 32 vCPUs (AMD EPYC).", "PBEsol relaxation in VASP, 4 runs (20 atoms): 86 to 145 s each on 16 vCPUs (AMD EPYC, Intel Xeon).", "PBEsol forces on displaced atoms in VASP, 4 runs (20 atoms): 560 to 636 s each on 16 vCPUs (AMD EPYC).", "r²SCAN+rVV10 relaxation in VASP, 2 runs (20 atoms): 630 to 686 s each on 16 vCPUs (AMD EPYC).", "PBEsol permittivity and Born charges by perturbation theory in VASP, 2 runs (20 atoms): 764 to 872 s each on 16 vCPUs (AMD EPYC).", "r²SCAN+rVV10 forces on displaced atoms in VASP, 5 runs (20 atoms): 498 to 1,066 s each on 16 vCPUs (AMD EPYC, Intel Xeon).", "LDA relaxation in VASP, 2 runs (20 atoms): 141 to 154 s each on 16 vCPUs (AMD EPYC).", "LDA forces on displaced atoms in VASP, 3 runs (20 atoms): 151 to 623 s each on 16 vCPUs (AMD EPYC).", "PBEsol levels on a fine mesh in VASP, 2 runs (20 atoms): 107 to 126 s each on 16 vCPUs (AMD EPYC, Intel Xeon)."]}